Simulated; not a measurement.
{"material": "C2/m NbAs₂(20-1) on I-42d CuAlSe₂(101)", "family": "metals on semiconductors and insulators", "design": {"substrate": "CuAlSe2", "film": "NbAs2", "fit": 1}, "method": "One abrupt interface between two stoichiometric slabs in vacuum, at 0 K, with the film strained to the substrate. Indices are on the axes of each space group's standard setting. Each crystal was relaxed beforehand in r²SCAN+rVV10 in VASP. The learned potential PET-MAD ranked its faces and endings, and with D3 chose the arrangement, and but for magnetic metals and some other magnets set the film's thinning and inner displacements and each slab's far face, which DFT holds as they are. r²SCAN+rVV10 in our DFT code (PAW, 480 eV, dipole correction) relaxed up to 6 Å on each side of the interface, and the same atoms of each slab alone, for up to three pairs of endings. The values are those of the pair with the highest work of separation less the cost of its two cuts, which is the potential's less what the bare slabs gain in DFT. Band edges are those of the unstrained bulk crystals in HSE06, plus any spin–orbit shift from r²SCAN in VASP, lined up by the atoms' potentials in each slab's middle, and followed to the interface along any field there.", "check_against_measurements": {"summary": "The barriers were compared with published measurements on 249 pairs, whatever face was measured and with a pair's two barriers related by its measured gap, and were 0.45 eV off for electrons and 0.53 for holes (root mean square), with the largest misses on wide gaps. Their differences between two substrates under one metal beat predicting none, though for electrons only narrowly without the gaps of over 5 eV, but those between two metals on one substrate didn't: they were 0.44 eV off against 0.38, though 70% of those measured at 0.2 eV or more had the right sign. The works were compared with those of 62 pairs, mostly from liquid drops on ceramics or glass and then raised by 28% (the median by which the solid metals' calculated surface energies exceed their liquids' measured surface tensions), and were 0.76 J/m² too high on average, most of all on nitrides, SiC and diamond, and their differences were worse than predicting none (1.04 against 0.54 J/m²). The dipole is unchecked. Where two metals' barriers were calculated to differ by 0.65 eV or more, the measured difference was typically a third of that, so a ranking of metals is the calculation's, and may not hold in real contacts. The 25 electron barriers that were calculated at 0.6 eV or less, with 1.5 eV or more for holes, were 0.5 eV too low on average. About a fifth of the library was added after this comparison: most of its magnets, ordered alloys and semimetals, every crystal of over 24 atoms, and those with Pr, Nd or a noble gas. Eleven electron barriers with those metals, seven of them Cr's, were then 0.77 eV off, or 0.43 without Cr on BN, which was 2.2 eV too low. Three more were stopped unfinished.", "properties": {"electron barrier": {"bar": "missed, with an error in a change of substrate of 0.63 eV, against a bar of 0.40 and 1.31 for predicting no change", "least_change_taken_as_resolved": "0.65 eV"}, "hole barrier": {"bar": "missed, with an error in a change of substrate of 0.80 eV, against a bar of 0.40 and 1.71 for predicting no change", "least_change_taken_as_resolved": "0.8 eV"}}, "failed": {"a barrier's change between two metals on one substrate": "an error of 0.44 eV, against a bar of 0.40 and 0.38 for predicting no change", "work of separation": "an error in a change of 1.04 J/m², against a bar of 0.45 and 0.54 for predicting no change"}}, "known_limit": "Against measurements of liquid metals on crystals with a gap, this method's works of separation did worse than predicting no change. They are those of ideal, clean faces, and can be many times the measured ones, above all on diamond, SiC and nitrides. Our DFT code often warns that a k-mesh, which is shifted off Γ, lacks the crystal's symmetry. For 107 bulk crystals with that warning, the HSE06 gaps were within 0.1 eV of VASP's. Its effect on the slabs is untested.", "warnings": ["Nothing tests how far the two crystals would react in time, or whether this interface could be grown. Other faces, endings or oxygen contents can give very different values."], "caution": "Some of these results are doubtful; see the notes after them.", "substrate": {"formula": "CuAlSe2", "space_group": "I-42d", "lattice_lengths_A": [5.575, 5.575, 11.013], "face": "(101)", "cells_in_the_ending": 1, "outer_planes_before_relaxing": "Cu, Se at 0.6 Å, Cu at 1.2 Å, Se at 1.9 Å", "on_the_relaxed_bare_face": "each element's outermost atom lies at a depth of 0.0 Å for Se, 0.7 Å for Cu and 2.1 Å for Al", "hse06_gap_eV": 2.31, "r2scan_rvv10_gap_without_spin_orbit_coupling_eV": 1.52, "spin_orbit_coupling_included": true, "bare_ionisation_energy_eV": 5.85, "bare_electron_affinity_eV": 3.54}, "film": {"formula": "NbAs2", "space_group": "C2/m", "lattice_lengths_A": [9.362, 3.405, 7.82], "face": "(20-1)", "cells_in_the_ending": 1, "outer_planes_before_relaxing": "As₂, Nb at 0.8 Å, Nb at 1.9 Å, As₂ at 2.6 Å", "on_the_relaxed_bare_face": "each element's outermost atom lies at a depth of 0.0 Å for As and 0.8 Å for Nb", "note": "The lattice lengths are the unstrained crystal's, and the bare levels the strained film's.", "bare_work_function_eV": 5.2}, "fit": "3 cells of NbAs₂(20-1) on 2 of CuAlSe₂(101), with [1-12] along [11-1], in 68.8 Å² and 134 atoms; the film is strained by +2.6% and −4.3% in the plane and +0.9% along its normal", "values": {"electron_barrier_eV": 1.28, "hole_barrier_eV": 1.03, "work_of_separation_J_per_m2": 0.9, "shortest_distance_across_A": 2.36, "interface_dipole_eV": 0.38}, "standard_errors": {}, "definitions": {"electron_barrier_eV": "The substrate's conduction edge less the Fermi level.", "hole_barrier_eV": "The Fermi level less the substrate's valence edge.", "work_of_separation_J_per_m2": "The energy to part the interface into two relaxed slabs, with the film still strained.", "shortest_distance_across_A": "The shortest distance between an atom of the substrate and one of the film.", "interface_dipole_eV": "How far joining raises the film's levels against the substrate's, from where a common vacuum level puts them."}, "search": ["the learned potential PET-MAD, with D3's dispersion, relaxed 32 placings of 2 pairs of endings, and has a work of separation of 1.11 J/m² for this one", "CuAlSe₂ ends, before relaxing and in one cell of its face, in Cu, Se at 0.6 Å, Cu at 1.2 Å, Se at 1.9 Å", "NbAs₂ ends, before relaxing and in one cell of its face, in As₂, Nb at 0.8 Å, Nb at 1.9 Å, As₂ at 2.6 Å"], "other_endings": ["in the same DFT with CuAlSe₂ ending in Se, Al at 0.6 Å, Se at 1.2 Å, Al at 1.9 Å, which ranks 0.23 J/m² behind: electron barrier 1.50 eV, hole barrier 0.81 eV, dipole −0.05 eV and work of separation 0.66 J/m², with a bare ionisation energy of 6.06 eV for CuAlSe₂ and As–Se nearest across (its joined cell's furthest atom, of Se, moved 0.89 Å)"], "bonding": "shortest distance across 2.36 Å (As–Cu, the film's atom first); contacts within 1.17 times their covalent radii and 0.7 Å of both atoms' shortest: As–Cu 10.2 per nm² at 2.36–2.55 Å, As–Se 1.5 per nm² at 2.48 Å, Nb–Cu 2.9 per nm² at 2.86–2.93 Å, Nb–Se 1.5 per nm² at 3.04 Å", "structure": {"cell_A": [[-2.788, 6.172, 0.0], [-8.363, -6.172, 0.0], [0.0, 0.0, 51.2]], "symbols": "Se Al Se Al Se Cu Se Cu Se Al Se Al Se Cu Se Cu Se Al Se Al Se Cu Se Cu Se Al Se Al Se Cu Se Cu Se Al Se Al Se Cu Se Cu Se Al Se Al Se Cu Se Cu Se Al Se Al Se Cu Se Cu Se Al Se Al Se Cu Se Cu Se Al Se Al Se Cu Se Cu Se Al Se Al Se Cu Se Cu As As Nb Nb As As As As Nb Nb As As As As Nb Nb As As As As Nb Nb As As As As Nb Nb As As As As Nb Nb As As As As Nb Nb As As As As Nb Nb As As As As Nb Nb As As", "substrate_atoms": 80, "positions_from_the_learned_potential_A": [[-9.74, -0.84, 6.83], [-3.23, 0.84, 8.08], [-4.22, 2.93, 7.79], [-2.78, 4.65, 8.58], [-1.29, 0.42, 9.34], [-8.19, -3.87, 9.78], [-9.77, -2.1, 10.49], [-8.4, -0.21, 11.06], [-4.17, 1.68, 11.76], [-2.79, 3.53, 12.36], [-6.96, -0.78, 12.98], [-8.36, -5.1, 13.6], [-1.39, 2.93, 14.21], [-8.36, -1.38, 14.84], [-4.19, 0.47, 15.47], [-2.79, 2.33, 16.09], [-6.97, -1.98, 16.72], [-2.79, 6.05, 17.33], [-1.38, 1.73, 17.95], [-8.36, -2.58, 18.57], [-9.76, -0.73, 19.19], [-2.79, 1.14, 19.82], [-4.19, 2.99, 20.44], [-2.79, 4.85, 21.06], [-1.39, 0.54, 21.69], [-8.36, -3.78, 22.31], [-9.75, -1.92, 22.93], [-8.36, -0.06, 23.55], [-4.18, 1.79, 24.16], [-2.79, 3.65, 24.79], [-6.98, -0.66, 25.41], [-8.36, -5.0, 26.02], [-9.73, -3.13, 26.62], [-8.4, -1.24, 27.24], [-4.21, 0.51, 28.05], [-2.77, 2.36, 28.46], [-6.97, -1.74, 29.09], [-5.78, 0.03, 30.77], [-1.36, 1.8, 30.27], [-8.6, -2.24, 30.85], [-4.17, -0.84, 6.83], [-8.81, 0.84, 8.08], [-7.01, -3.24, 7.79], [-5.57, -1.52, 8.58], [-6.87, 0.42, 9.34], [-5.4, 2.3, 9.78], [-4.19, -2.1, 10.49], [-2.83, -0.21, 11.06], [-6.96, -4.49, 11.76], [-5.58, -2.64, 12.36], [-1.38, -0.78, 12.98], [-5.58, 1.07, 13.6], [-6.97, 2.93, 14.21], [-2.79, -1.38, 14.84], [-9.77, 0.47, 15.47], [-5.58, -3.84, 16.09], [-4.18, 4.2, 16.72], [-5.58, -0.12, 17.33], [-6.96, 1.73, 17.95], [-5.58, 3.59, 18.57], [-4.18, -0.73, 19.19], [-8.36, 1.14, 19.82], [-6.98, -3.18, 20.44], [-5.58, -1.32, 21.06], [-6.97, 0.54, 21.69], [-5.58, 2.39, 22.31], [-4.17, -1.92, 22.93], [-2.79, -0.06, 23.55], [-6.97, -4.38, 24.16], [-5.58, -2.52, 24.79], [-1.41, -0.66, 25.41], [-5.48, 1.13, 26.11], [-6.91, 3.05, 26.62], [-2.78, -1.24, 27.3], [-9.78, 0.59, 27.92], [-5.69, -3.62, 28.36], [-3.96, 4.36, 29.03], [-10.85, -0.01, 30.02], [-7.08, 1.97, 30.17], [-4.98, 2.99, 30.64], [-10.48, 0.3, 44.37], [-8.2, -2.67, 44.29], [-2.33, 3.95, 43.62], [-6.87, -4.14, 42.49], [-9.42, -3.67, 41.87], [-9.83, -0.53, 41.68], [-1.11, -0.19, 39.78], [-1.52, 2.98, 39.57], [-9.66, -0.66, 38.95], [-8.61, -4.72, 37.82], [-8.39, -2.2, 37.21], [-3.22, 5.09, 37.02], [-8.41, -4.88, 35.13], [-8.87, -1.71, 34.92], [-3.08, 4.98, 34.32], [-7.53, -3.24, 33.29], [-1.69, 3.48, 32.71], [-10.49, 0.42, 32.35], [-4.9, 4.41, 44.37], [-2.62, 1.45, 44.29], [-5.12, 1.89, 43.62], [-1.3, -0.03, 42.49], [-3.84, 0.44, 41.87], [-4.25, 3.58, 41.68], [-3.9, -2.25, 39.78], [-4.3, 0.92, 39.57], [-4.08, 3.45, 38.95], [-3.03, -0.61, 37.82], [-2.81, 1.92, 37.21], [-5.99, 3.04, 36.99], [-2.87, -0.75, 35.08], [-3.24, 2.39, 34.86], [-5.8, 2.85, 34.25], [-1.92, 0.95, 33.07], [-4.42, 1.37, 32.33], [-2.23, -1.57, 32.41], [-7.69, 2.36, 44.37], [-5.41, -0.61, 44.29], [-7.91, -0.17, 43.62], [-4.08, -2.08, 42.49], [-6.63, -1.61, 41.87], [-7.04, 1.53, 41.68], [-6.68, -4.31, 39.78], [-7.09, -1.13, 39.57], [-6.87, 1.39, 38.95], [-5.82, -2.66, 37.82], [-5.6, -0.14, 37.21], [-8.79, 0.98, 36.99], [-5.6, -2.83, 35.11], [-6.04, 0.34, 34.92], [-8.56, 0.77, 34.25], [-4.77, -1.08, 33.18], [-7.34, -0.79, 32.42], [-5.04, -3.57, 32.45]], "relaxed_positions_A": [[-9.74, -0.84, 6.83], [-3.23, 0.84, 8.08], [-4.22, 2.93, 7.79], [-2.78, 4.65, 8.58], [-1.29, 0.42, 9.34], [-8.19, -3.87, 9.78], [-9.77, -2.1, 10.49], [-8.4, -0.21, 11.06], [-4.17, 1.68, 11.76], [-2.79, 3.53, 12.36], [-6.96, -0.78, 12.98], [-8.36, -5.1, 13.6], [-1.39, 2.93, 14.21], [-8.36, -1.38, 14.84], [-4.19, 0.47, 15.47], [-2.79, 2.33, 16.09], [-6.97, -1.98, 16.72], [-2.79, 6.05, 17.33], [-1.38, 1.73, 17.95], [-8.36, -2.58, 18.57], [-9.76, -0.73, 19.19], [-2.79, 1.14, 19.82], [-4.19, 2.99, 20.44], [-2.79, 4.85, 21.06], [-1.39, 0.54, 21.69], [-8.36, -3.78, 22.31], [-9.75, -1.92, 22.93], [-8.36, -0.06, 23.55], [-4.18, 1.79, 24.16], [-2.79, 3.65, 24.79], [-6.98, -0.66, 25.41], [-8.35, -5.0, 26.03], [-9.72, -3.13, 26.61], [-8.38, -1.24, 27.25], [-4.22, 0.51, 28.04], [-2.75, 2.35, 28.45], [-6.98, -1.75, 29.13], [-5.79, 0.06, 30.78], [-1.36, 1.77, 30.27], [-8.71, -2.19, 30.8], [-4.17, -0.84, 6.83], [-8.81, 0.84, 8.08], [-7.01, -3.24, 7.79], [-5.57, -1.52, 8.58], [-6.87, 0.42, 9.34], [-5.4, 2.3, 9.78], [-4.19, -2.1, 10.49], [-2.83, -0.21, 11.06], [-6.96, -4.49, 11.76], [-5.58, -2.64, 12.36], [-1.38, -0.78, 12.98], [-5.58, 1.07, 13.6], [-6.97, 2.93, 14.21], [-2.79, -1.38, 14.84], [-9.77, 0.47, 15.47], [-5.58, -3.84, 16.09], [-4.18, 4.2, 16.72], [-5.58, -0.12, 17.33], [-6.96, 1.73, 17.95], [-5.58, 3.59, 18.57], [-4.18, -0.73, 19.19], [-8.36, 1.14, 19.82], [-6.98, -3.18, 20.44], [-5.58, -1.32, 21.06], [-6.97, 0.54, 21.69], [-5.58, 2.39, 22.31], [-4.17, -1.92, 22.93], [-2.79, -0.06, 23.55], [-6.97, -4.38, 24.16], [-5.58, -2.52, 24.79], [-1.41, -0.66, 25.41], [-5.5, 1.14, 26.1], [-6.93, 3.05, 26.63], [-2.78, -1.24, 27.3], [-9.78, 0.59, 27.92], [-5.69, -3.63, 28.37], [-3.94, 4.36, 29.01], [-10.78, -0.03, 30.05], [-7.09, 1.98, 30.21], [-5.01, 3.03, 30.65], [-10.49, 0.3, 44.42], [-8.22, -2.66, 44.34], [-2.35, 3.95, 43.67], [-6.89, -4.13, 42.54], [-9.43, -3.66, 41.92], [-9.85, -0.52, 41.73], [-1.13, -0.19, 39.83], [-1.53, 2.99, 39.62], [-9.68, -0.66, 39.01], [-8.62, -4.72, 37.87], [-8.4, -2.19, 37.26], [-3.23, 5.09, 37.07], [-8.42, -4.88, 35.17], [-8.88, -1.71, 34.93], [-3.1, 4.96, 34.36], [-7.55, -3.25, 33.28], [-1.69, 3.45, 32.72], [-10.51, 0.39, 32.37], [-4.92, 4.42, 44.42], [-2.64, 1.45, 44.34], [-5.14, 1.9, 43.67], [-1.31, -0.02, 42.54], [-3.86, 0.45, 41.92], [-4.27, 3.59, 41.73], [-3.91, -2.25, 39.83], [-4.32, 0.93, 39.62], [-4.1, 3.46, 39.01], [-3.05, -0.6, 37.87], [-2.83, 1.92, 37.26], [-6.01, 3.04, 37.06], [-2.89, -0.74, 35.12], [-3.28, 2.4, 34.92], [-5.82, 2.85, 34.32], [-1.95, 0.93, 33.13], [-4.42, 1.38, 32.35], [-2.22, -1.61, 32.45], [-7.71, 2.36, 44.42], [-5.43, -0.6, 44.34], [-7.93, -0.16, 43.67], [-4.1, -2.08, 42.54], [-6.65, -1.61, 41.92], [-7.06, 1.53, 41.73], [-6.7, -4.3, 39.83], [-7.11, -1.13, 39.62], [-6.89, 1.4, 39.01], [-5.84, -2.66, 37.87], [-5.62, -0.13, 37.26], [-8.81, 0.98, 37.05], [-5.65, -2.82, 35.13], [-6.08, 0.34, 34.95], [-8.61, 0.77, 34.31], [-4.79, -1.08, 33.2], [-7.35, -0.78, 32.44], [-5.04, -3.61, 32.5]], "largest_force_eV_per_A": 0.073}, "notes_on_the_results": {"warnings": ["NbAs₂ has few states at its Fermi level, which its faces, strain or doping can therefore move, and it's calculated without spin–orbit coupling."]}, "run_times": ["structure search with the learned potential PET-MAD and D3 (134 atoms): 295 s on 16 vCPUs (Intel Xeon).", "r²SCAN+rVV10 potentials and edges of a bulk crystal in our DFT code (8 atoms): 7 s on 16 vCPUs (AMD EPYC).", "HSE06 band edges of a bulk crystal in our DFT code (8 atoms): 10 s on 16 vCPUs (AMD EPYC).", "r²SCAN+rVV10 relaxation of a slab in our DFT code, 5 runs (54 to 134 atoms): 111 to 950 s each on 16 vCPUs (Intel Xeon).", "r²SCAN+rVV10 single point of a slab in our DFT code, 2 runs (134 atoms): 773 to 821 s each on 60 vCPUs (AMD EPYC, Intel Xeon).", "r²SCAN+rVV10 single point of a slab in our DFT code, 3 runs (54 to 80 atoms): 121 to 451 s each on 16 vCPUs (AMD EPYC, Intel Xeon)."]}